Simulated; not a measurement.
{"material": "amorphous Si₅₄Y₃₄Al₁₂ oxynitride with 27% N", "family": "silicate, aluminate and oxynitride glasses", "design": {"Al": 12, "Mg": 0, "Sr": 0, "La": 0, "Y": 34, "Sc": 0, "Ta": 0, "Ti": 0, "nitrogen": 27}, "nominal_atomic_percent": {"Si": 21.1, "Y": 13.28, "Al": 4.69, "O": 44.48, "N": 16.45}, "method": "One small cell of this glass, which a learned potential quenched from the melt. r²SCAN in the DFT code relaxed the atoms without spin, in a cell whose volume the potential had set, and HSE06 was run on the result. A gap lies between a cell's highest filled and lowest empty levels at Γ, so tail and defect states count. The formation energy is from the elements' crystals and O₂ and N₂ molecules, with no correction. The quench is many orders of magnitude faster than any real melt's, and the glass has no hydrogen or pores, so a deposited film may be denser or lighter. This composition may crystallise, unmix or lose nitrogen when it is really melted.", "check_against_measurements": "None of these values has been checked against measurements.", "atoms_in_the_cell": {"Al": 4, "N": 13, "O": 37, "Si": 17, "Y": 11}, "shows_crystalline_order": false, "formation_energy_ev_per_atom": -2.698, "r2scan_gap_ev": 3.708, "hse06_gap_ev": 4.605, "relaxation": {"converged": true, "steps": 8, "energy_change_ev": -0.126, "largest_force_left_ev_per_angstrom": 0.044}, "structure_from_the_learned_potential": {"cubic_cell_side_angstrom": 10.189, "positions_angstrom": {"Al": [[3.907, 9.587, 6.667], [8.092, 5.559, 7.343], [9.037, 8.385, 8.343], [3.646, 0.042, 9.441]], "N": [[10.136, 6.665, 4.598], [5.541, 2.386, 5.627], [7.851, 9.583, 7.393], [9.298, 8.622, 2.612], [9.164, 5.625, 2.218], [2.105, 1.096, 9.335], [7.085, 7.935, 0.883], [8.543, 1.789, 6.139], [9.572, 8.836, 10.002], [5.468, 5.068, 4.988], [2.254, 1.763, 1.815], [9.619, 9.416, 5.229], [9.562, 1.309, 3.604]], "O": [[5.178, 7.463, 3.774], [0.117, 0.435, 7.66], [7.813, 0.302, 1.287], [4.559, 3.021, 0.982], [2.841, 8.63, 9.803], [3.745, 4.418, 7.383], [0.068, 7.734, 7.211], [4.473, 0.366, 0.758], [8.136, 3.069, 1.654], [4.723, 10.045, 5.142], [2.768, 5.091, 3.251], [7.296, 5.113, 0.283], [1.499, 2.72, 7.19], [3.153, 1.936, 4.564], [1.77, 5.342, 5.932], [2.994, 5.852, 9.704], [5.68, 6.439, 9.284], [2.5, 9.301, 2.777], [9.663, 5.006, 6.882], [7.208, 9.767, 3.861], [7.109, 6.713, 6.535], [6.962, 4.156, 7.076], [4.704, 0.207, 8.062], [10.046, 1.5, 0.636], [4.195, 7.188, 1.436], [1.206, 3.684, 0.041], [2.415, 0.293, 6.663], [0.066, 3.761, 4.56], [7.549, 6.915, 3.97], [4.951, 1.249, 2.96], [6.38, 5.146, 2.498], [4.554, 7.993, 6.643], [7.696, 2.033, 9.462], [7.744, 3.594, 4.45], [8.304, 6.696, 8.774], [1.912, 8.395, 5.224], [1.61, 7.043, 1.405]], "Si": [[6.108, 6.107, 3.836], [0.241, 5.158, 5.443], [3.961, 1.698, 1.653], [1.399, 2.091, 0.378], [0.389, 8.027, 5.662], [4.706, 1.393, 4.596], [2.923, 7.2, 0.41], [1.547, 1.21, 7.703], [6.481, 3.77, 5.495], [7.858, 4.673, 1.766], [9.048, 6.953, 3.262], [8.458, 8.916, 1.02], [8.401, 1.751, 0.674], [8.833, 9.959, 3.74], [7.139, 6.697, 9.945], [9.023, 2.525, 4.693], [9.083, 0.271, 6.585]], "Y": [[2.896, 7.307, 3.545], [4.862, 5.056, 0.701], [3.365, 3.99, 5.244], [6.701, 1.534, 7.664], [5.074, 6.047, 7.246], [5.641, 9.185, 2.194], [1.617, 0.447, 4.219], [1.744, 4.634, 8.147], [1.134, 9.429, 0.99], [6.596, 8.569, 5.664], [1.075, 4.777, 1.993]]}}, "structure_relaxed_by_dft": {"cubic_cell_side_angstrom": 10.189, "positions_angstrom": {"Al": [[3.914, 9.599, 6.68], [8.091, 5.566, 7.325], [9.052, 8.414, 8.342], [3.651, 0.026, 9.444]], "N": [[10.136, 6.662, 4.586], [5.541, 2.403, 5.621], [7.85, 9.607, 7.399], [9.291, 8.63, 2.603], [9.159, 5.613, 2.233], [2.103, 1.066, 9.356], [7.094, 7.935, 0.876], [8.553, 1.791, 6.114], [9.59, 8.84, 10.006], [5.48, 5.087, 5.012], [2.252, 1.782, 1.818], [9.6, 9.426, 5.225], [9.556, 1.297, 3.581]], "O": [[5.159, 7.447, 3.745], [0.101, 0.402, 7.671], [7.845, 0.304, 1.286], [4.542, 3.034, 0.974], [2.821, 8.622, 9.805], [3.724, 4.407, 7.365], [0.064, 7.738, 7.202], [4.451, 0.362, 0.771], [8.163, 3.08, 1.665], [4.749, 10.059, 5.173], [2.781, 5.076, 3.236], [7.284, 5.102, 0.298], [1.451, 2.695, 7.227], [3.142, 1.908, 4.604], [1.771, 5.328, 5.91], [3.027, 5.859, 9.687], [5.697, 6.434, 9.278], [2.466, 9.305, 2.782], [9.647, 4.993, 6.839], [7.186, 9.76, 3.84], [7.104, 6.743, 6.562], [6.968, 4.153, 7.071], [4.724, 0.184, 8.082], [10.058, 1.525, 0.595], [4.206, 7.214, 1.405], [1.25, 3.696, 0.032], [2.415, 0.288, 6.69], [0.086, 3.763, 4.521], [7.548, 6.934, 3.971], [4.933, 1.262, 2.966], [6.383, 5.144, 2.52], [4.538, 7.994, 6.638], [7.693, 2.041, 9.485], [7.76, 3.623, 4.447], [8.322, 6.688, 8.784], [1.878, 8.397, 5.218], [1.637, 7.013, 1.419]], "Si": [[6.116, 6.117, 3.852], [0.243, 5.154, 5.42], [3.957, 1.705, 1.655], [1.424, 2.105, 0.375], [0.359, 8.032, 5.648], [4.701, 1.395, 4.606], [2.918, 7.189, 0.405], [1.523, 1.18, 7.729], [6.489, 3.776, 5.492], [7.853, 4.672, 1.785], [9.049, 6.96, 3.257], [8.471, 8.919, 1.015], [8.418, 1.758, 0.68], [8.814, 9.949, 3.728], [7.152, 6.687, 9.941], [9.023, 2.526, 4.66], [9.079, 0.279, 6.583]], "Y": [[2.855, 7.308, 3.533], [4.869, 5.074, 0.716], [3.374, 3.976, 5.226], [6.727, 1.554, 7.674], [5.071, 6.055, 7.251], [5.624, 9.154, 2.189], [1.589, 0.417, 4.255], [1.757, 4.619, 8.124], [1.143, 9.476, 0.972], [6.61, 8.593, 5.69], [1.076, 4.703, 2.04]]}}, "run_times": ["a learned potential's quench at 7 K/ps in LAMMPS, 4 melts to a run, 4 runs (399 to 402 atoms): 4,253 to 4,578 s each on 4 vCPUs (AMD EPYC).", "a learned potential's quench of 6 small cells in LAMMPS (82 atoms): 251 s on 4 vCPUs (AMD EPYC).", "r²SCAN relaxation, 6 runs (77 to 82 atoms): 25 to 93 s each on 16 vCPUs (Intel Xeon).", "r²SCAN single point, 6 runs (77 to 82 atoms): 4 to 17 s each on 16 vCPUs (AMD EPYC, Intel Xeon).", "HSE06 single point, 6 runs (77 to 82 atoms): 14 to 51 s each on 16 vCPUs (AMD EPYC, Intel Xeon)."]}